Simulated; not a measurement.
{"formula": "K3CrO3F3", "space_group": "R3", "property": "effective masses", "method": {"name": "r²SCAN without spin–orbit coupling or phonons, as the bare bands' conductivity masses, averaged over each edge's carriers at 300 K", "program": "The DFT code and BoltzTraP2 26.3.1"}, "notes": ["A carrier's mass is the harmonic mean over directions.", "The distance to the next band is the least at one k-point, among the states within 0.1 eV of the edge.", "A density-of-states mass gives the effective density of states at 300 K, and can lie under the conductivity mass where a band isn't parabolic.", "Values are capped at 50 mₑ. A heavier mass is only rough, and the interpolation's noise can make it far too light.", "Coordinates of k are in the reciprocal axes of the conventional cell.", "The remaining notes are on the crystal's structure and ground state.", "In a chromate or an alkali metal's vanadate, the gap in r²SCAN can be too wide, as four were by 15 to 23% in our tests."], "caution": "Some of these results are doubtful; see the notes after them.", "structure": {"cell": {"a": 6.138, "c": 14.656}, "sites": [["K", "3a", 0, 0, 0], ["K", "3a", 0, 0, 0.247], ["K", "3a", 0, 0, 0.5089], ["Cr", "3a", 0, 0, 0.7584], ["O", "9b", 0.0641, 0.4697, 0.4716], ["F", "9b", 0.1297, 0.7278, 0.328]], "relaxed_in": "r²SCAN", "starting_structure": "a guess, made by putting other elements into a known structure and scaling its cell"}, "values": {"electron_mass_mₑ": 5.9, "electron_masses_by_direction_mₑ": {"in the ab plane": 6.2, "along c": 5.4}, "electron_density_of_states_mass_mₑ": 4.5, "effective_density_of_conduction_states_at_300_K_per_cm3": 2.4e+20, "conduction_bottom_at": "zone-boundary point k = (0, 0, 1.5)", "distance_to_the_next_conduction_band_eV": 0.11, "hole_mass_mₑ": "over 50", "hole_masses_by_direction_mₑ": {"in the ab plane": "over 50", "along c": "over 50"}, "hole_density_of_states_mass_mₑ": 37, "effective_density_of_valence_states_at_300_K_per_cm3": 5.7e+21, "valence_top_at": "Γ", "distance_to_the_next_valence_band_eV": 0.14}, "ground_state": {"method": "r²SCAN", "program": "dft", "energy_above_hull_meV_per_atom": 71, "magnetic_order": "none"}, "notes_on_the_results": {"notes": ["Holes, whose edge lies at Γ: 91 mₑ in the ab plane and 85 along c, with a harmonic mean of 89. Their density-of-states mass, with all bands and valleys, is 37.0 mₑ. At the edge's own wavevector, the next band lies 0.16 eV lower. Among the states within 0.1 eV of the edge, that vertical distance falls to about 0.14 eV."], "on_the_method": {"known_error": "We have no test on bands as narrow as its electrons' and holes', whose masses depend strongly on the functional, and whose real carriers often hop as small polarons."}}, "run_times": {"this_property": ["r²SCAN single point with band energies, 3 runs (10 atoms, 4×4×4 k-mesh): from 5 s (bands at 1 k-point) to 26 s (bands at 90 k-points) on 4 vCPUs, summing to 53 s.", "r²SCAN single point with band energies, 2 runs (10 atoms, 4×4×4 k-mesh, bands at 320 k-points): 12 to 21 s each on 16 vCPUs (Intel Xeon).", "BoltzTraP2, band interpolation and Boltzmann transport (10 atoms, 6 bands, 110 irreducible k-points): 6 s on 4 vCPUs (AMD EPYC).", "Together these used 13 vCPU-minutes."]}}